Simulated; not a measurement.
{"property": "how strain changes a point defect's energies", "host": "zinc-blende GaAs", "formula": "GaAs", "defect": "W on a site of Ga", "symbol": "W_Ga", "method": "Plane-wave PAW DFT, in a supercell of 256 sites with one k-point away from Γ, Gaussian smearing of 0.01 eV and no symmetry, at 0 K and without vibrations, dispersion or spin–orbit coupling. Each charge starts from its own lowest site, structure and spin, which a search of many sites, rebonded shapes and random moves had found in r²SCAN and HSE06, without strain. Other low shapes or spins were tried again here, and any that came lower was taken. HSE06 relaxed the atoms to 0.005 eV/Å without strain, and to 0.01 at each strain of the series. DD-r²SCAN and r²SCAN each moved the atoms again, without strain. Each method has its own lattice and elastic constants, and its cutoff's middle is 390 eV in HSE06, 450 eV in DD-r²SCAN and 450 eV in r²SCAN. DD-r²SCAN is a dielectric-dependent global hybrid on r²SCAN, whose 8.6% of exact exchange is the inverse of r²SCAN's optical permittivity. G₀W₀ gives only the slope of the host's gap, on r²SCAN's orbitals and lattice and among 6×6×6 k-points, and warned that its gap or screening isn't converged. Each relaxed cell was searched for lower electronic states, with an open shell's net spin held. A strained one starts from the unstrained structure and magnetic order, so another form may come lower under strain. Dipoles come from the stress less the perfect supercell's, averaged over the defect's own symmetry. Charged formation energies have Kumagai and Oba's correction, with r²SCAN's static permittivity and its slope in the strain. Their dipoles take the band edge's own slope, in place of the program's estimated offset.", "known_error": "Against measurements, and as a share of their mean size, HSE06 missed the volumes of 12 dopants in Si, Ge, GaAs and diamond by 20% on average, the pressure shifts of 16 levels in Si, Ge, GaAs and InP by 19%, and the traceless dipoles of 6 defects in Si and diamond by 26%, with every clear sign right. Most of those levels' shifts are largely the band's own. No other host was checked, and so no oxide or nitride.", "definitions": "Strain and stress are positive in tension. The conventional cell's a lies along x and its b in the plane of x and y, and tensors are listed as xx, yy, zz, yz, xz and xy. The elastic dipole is minus the formation energy's slope in the strain, with the atoms' chemical potentials fixed. The relaxation volume is that energy's slope in the pressure, where 1 Å³ is 6.24 meV/GPa. It's the crystal's change of volume at a fixed number of sites. An atom's listed neighbours are only its nearest, and may leave out bonds that are over about a tenth longer. A charged defect's values depend on where its electrons go, and have the Fermi level tied to the valence band's top unless they name the conduction band. Where a strain splits either edge, dipoles and slopes take its mean, while the series takes the highest valence state and the lowest conduction one. Under biaxial strain the crystal is a film on the named plane with a free face, and under uniaxial stress a bar along the named direction with free sides, both by linear elasticity. Slopes are for the printed orientation under each equivalent plane or direction. The series takes at each sign the one that lowers the energy most, as if the defect could turn. Each charge is oriented and turned by itself, so the difference of two charges' printed slopes needn't be a level's.", "notes": ["At the charge 0: Another spin lay close in the search, so the spin is uncertain."], "host_crystal": {"space_group": "F-43m", "a_b_c_Å": {"HSE06": [5.684, 5.684, 5.684], "DD-r²SCAN": [5.658, 5.658, 5.658], "r²SCAN": [5.668, 5.668, 5.668]}, "volume_per_atom_Å3": {"HSE06": 22.95, "DD-r²SCAN": 22.64, "r²SCAN": 22.76}, "bulk_modulus_GPa": {"HSE06": 72, "DD-r²SCAN": 75, "r²SCAN": 72}, "elastic_constants_in_HSE06_GPa": {"C11": 117, "C12": 50, "C44": 60}, "band_gap_eV": {"HSE06": 1.28, "DD-r²SCAN": 1.4, "r²SCAN": 0.96}, "gap_under_pressure_meV_per_GPa": {"HSE06": 117.0, "DD-r²SCAN": 113.9, "r²SCAN": 110.7, "G₀W₀": 123.9}, "dipole_to_add_per_unit_charge_for_the_conduction_band_in_HSE06_eV": [8.4, 8.4, 8.4, 0.0, 0.0, 0.0]}, "states": [{"charge": 1, "net_spin_μB": 2, "structure_in_HSE06": {"point_group_within_0.04_Å": "-43m", "in_words": "One W has 4 As at 2.46 Å, and lies on a site of Ga, which in the perfect crystal has 4 neighbours at a mean 2.46 Å. The largest moments, in μB, are 1.56 on W.", "nearest_atoms_Å": ["W 0.00 0.00 0.00", "As -1.42 -1.42 -1.42", "As 1.42 1.42 -1.42", "As 1.42 -1.42 1.42", "As -1.42 1.42 1.42"]}, "Bader_charges_and_volumes_in_HSE06": "W +0.98 e and 21.5 Å³; the perfect host's As -0.82 e and 29.4 Å³; the perfect host's Ga +0.82 e and 16.5 Å³", "elastic_dipole_eV": {"HSE06": [2.3, 2.3, 2.3, 0.0, 0.0, 0.0], "DD-r²SCAN": [2.6, 2.6, 2.6, 0.0, 0.0, 0.0], "r²SCAN": [2.5, 2.5, 2.5, 0.0, 0.0, 0.0]}, "relaxation_volume_Å3": {"HSE06": 5.1, "DD-r²SCAN": 5.5, "r²SCAN": 5.5}, "relaxation_volume_with_the_Fermi_level_at_the_conduction_band_Å3": {"HSE06": 23.8, "DD-r²SCAN": 23.7, "r²SCAN": 23.3}, "slopes_of_the_formation_energy": {"meV_per_%_of_biaxial_strain": {"(0 0 1), (0 1 0), (1 0 0)": {"HSE06": -26, "DD-r²SCAN": -29, "r²SCAN": -29}}, "meV_per_%_of_strain_under_uniaxial_stress": {"[1 1 0], [1 -1 0], [1 0 -1], [0 1 1], [0 1 -1], [1 0 1]": {"HSE06": -13, "DD-r²SCAN": -14, "r²SCAN": -14}}}}, {"charge": 0, "net_spin_μB": 1, "structure_in_HSE06": {"point_group_within_0.04_Å": "-42m", "in_words": "One W has 4 As at 2.45 Å, and lies on a site of Ga, which in the perfect crystal has 4 neighbours at a mean 2.46 Å. The largest moments, in μB, are 0.77 on W.", "nearest_atoms_Å": ["W 0.00 0.00 0.00", "As -1.42 -1.42 -1.41", "As 1.42 1.42 -1.41", "As 1.42 -1.42 1.41", "As -1.42 1.42 1.41"]}, "Bader_charges_and_volumes_in_HSE06": "W +0.87 e and 21.7 Å³", "elastic_dipole_eV": {"HSE06": [0.9, 0.9, 2.1, 0.0, 0.0, 0.0], "DD-r²SCAN": [1.2, 1.2, 2.5, 0.0, 0.0, 0.0], "r²SCAN": [1.1, 1.1, 2.4, 0.0, 0.0, 0.0]}, "relaxation_volume_Å3": {"HSE06": 3.0, "DD-r²SCAN": 3.5, "r²SCAN": 3.4}, "slopes_of_the_formation_energy": {"meV_per_%_of_biaxial_strain": {"(0 0 1)": {"HSE06": -1, "DD-r²SCAN": -3, "r²SCAN": -2}, "(0 1 0), (1 0 0)": {"HSE06": -22, "DD-r²SCAN": -26, "r²SCAN": -26}}, "meV_per_%_of_strain_under_uniaxial_stress": {"[1 1 0], [1 -1 0]": {"HSE06": -1, "DD-r²SCAN": -1, "r²SCAN": -1}, "[1 0 -1], [0 1 1], [0 1 -1], [1 0 1]": {"HSE06": -11, "DD-r²SCAN": -13, "r²SCAN": -13}}}}, {"charge": -1, "net_spin_μB": 0, "structure_in_HSE06": {"point_group_within_0.04_Å": "-43m", "in_words": "One W has 4 As at 2.43 Å, and lies on a site of Ga, which in the perfect crystal has 4 neighbours at a mean 2.46 Å.", "nearest_atoms_Å": ["W 0.00 0.00 0.00", "As -1.40 -1.40 -1.40", "As 1.40 1.40 -1.40", "As 1.40 -1.40 1.40", "As -1.40 1.40 1.40"]}, "Bader_charges_and_volumes_in_HSE06": "W +0.75 e and 22.0 Å³", "elastic_dipole_eV": {"HSE06": [1.1, 1.1, 1.1, 0.0, 0.0, 0.0], "DD-r²SCAN": [1.4, 1.4, 1.4, 0.0, 0.0, 0.0], "r²SCAN": [1.3, 1.3, 1.3, 0.0, 0.0, 0.0]}, "relaxation_volume_Å3": {"HSE06": 2.6, "DD-r²SCAN": 3.1, "r²SCAN": 2.9}, "relaxation_volume_with_the_Fermi_level_at_the_conduction_band_Å3": {"HSE06": -16.2, "DD-r²SCAN": -15.2, "r²SCAN": -14.8}, "slopes_of_the_formation_energy": {"meV_per_%_of_biaxial_strain": {"(0 0 1), (0 1 0), (1 0 0)": {"HSE06": -13, "DD-r²SCAN": -16, "r²SCAN": -15}}, "meV_per_%_of_strain_under_uniaxial_stress": {"[1 1 0], [1 -1 0], [1 0 -1], [0 1 1], [0 1 -1], [1 0 1]": {"HSE06": -6, "DD-r²SCAN": -8, "r²SCAN": -7}}}}], "levels": [{"transition": "(+1/0)", "above_the_valence_band_eV": {"HSE06": 0.93, "DD-r²SCAN": 0.96, "r²SCAN": 0.76}, "growth_of_its_distance_from_the_valence_band_meV_per_GPa": {"HSE06": -13, "DD-r²SCAN": -13, "r²SCAN": -13}, "growth_of_its_distance_from_the_conduction_band_meV_per_GPa": {"HSE06": 130, "DD-r²SCAN": 127, "r²SCAN": 124}}, {"transition": "(0/-1)", "notes": ["In HSE06 and r²SCAN it lies outside the gap."], "above_the_valence_band_eV": {"HSE06": 1.33, "DD-r²SCAN": 1.32, "r²SCAN": 1.07}, "growth_of_its_distance_from_the_valence_band_meV_per_GPa": {"HSE06": -3, "DD-r²SCAN": -2, "r²SCAN": -3}, "growth_of_its_distance_from_the_conduction_band_meV_per_GPa": {"HSE06": 120, "DD-r²SCAN": 116, "r²SCAN": 114}}], "agreement_of_the_methods": "Each of the defect's volumes and slopes has 3 methods. Of the 14 that aren't close to zero, they agree on every sign, and their range is a median 10% of the largest size. They agree on the order of the charges' volumes.", "series_in_HSE06": {"hydrostatic_pressure": {"volume_change_%": [-1.5, 0.0, 1.5], "pressure_GPa": [1.12, 0.0, -1.04], "band_gap_eV": [1.413, 1.285, 1.158], "charge_+1": {"change_in_formation_energy_meV": [35, 0, -32], "the_same_at_the_conduction_band_meV": [163, 0, -159], "mean_distance_from_W_to_its_4_nearest_As_Å": [2.456, 2.464, 2.471]}, "charge_0": {"change_in_formation_energy_meV": [21, 0, -19], "mean_distance_from_W_to_its_4_nearest_As_Å": [2.444, 2.452, 2.46]}, "charge_-1": {"change_in_formation_energy_meV": [18, 0, -18], "mean_distance_from_W_to_its_4_nearest_As_Å": [2.424, 2.432, 2.439]}, "(+1/0)_above_the_valence_band_eV": [0.915, 0.929, 0.942], "(0/-1)_above_the_valence_band_eV": [1.329, 1.332, 1.333], "notes": ["At 0 and +1.5%, (0/-1) lies in the conduction band, so the charge -1 isn't stable in the gap there, though the supercell holds it."]}, "biaxial_strain_on_(0 0 1)_unless_another_is_named": {"strain_%": [-2.0, -1.0, 0.0, 1.0, 2.0], "stress_GPa": [-2.67, -1.29, 0.0, 1.2, 2.32], "volume_change_per_unit_strain": 1.15, "band_gap_eV": [1.392, 1.342, 1.285, 1.114, 0.947], "rise_of_the_valence_top_beyond_its_mean_slope_meV": [82, 39, 0, 72, 141], "what_spin–orbit_coupling_would_add_to_that_rise_meV": [1, 1, 0, -29, -48], "charge_+1": {"change_in_formation_energy_meV": [125, 63, 0, 44, 82], "the_same_at_the_conduction_band_meV": [233, 120, 0, -126, -256], "mean_distance_from_W_to_its_4_nearest_As_Å": [2.452, 2.458, 2.464, 2.47, 2.476]}, "charge_0": {"plane": ["(0 0 1)", "(0 0 1)", null, "(0 1 0)", "(0 1 0)"], "change_in_formation_energy_meV": [-7, -1, 0, -27, -59], "mean_distance_from_W_to_its_4_nearest_As_Å": [2.441, 2.447, 2.452, 2.458, 2.464]}, "charge_-1": {"change_in_formation_energy_meV": [-63, -27, 0, -87, -172], "mean_distance_from_W_to_its_4_nearest_As_Å": [2.421, 2.426, 2.432, 2.437, 2.443]}, "(+1/0)_above_the_valence_band_eV": [0.797, 0.865, 0.929, 0.858, 0.788], "(0/-1)_above_the_valence_band_eV": [1.275, 1.306, 1.332, 1.272, 1.219], "notes": ["At 0, +1% and +2%, (0/-1) lies in the conduction band, so the charge -1 isn't stable in the gap there, though the supercell holds it."]}, "uniaxial_stress_along_[1 1 0]_unless_another_is_named": {"strain_%": [-1.0, 0.0, 1.0], "stress_GPa": [-1.25, 0.0, 1.19], "volume_change_per_unit_strain": 0.56, "band_gap_eV": [1.27, 1.285, 1.2], "rise_of_the_valence_top_beyond_its_mean_slope_meV": [59, 0, 34], "what_spin–orbit_coupling_would_add_to_that_rise_meV": [-24, 0, -7], "charge_+1": {"change_in_formation_energy_meV": [70, 0, 20], "the_same_at_the_conduction_band_meV": [56, 0, -65], "mean_distance_from_W_to_its_4_nearest_As_Å": [2.461, 2.464, 2.467]}, "charge_0": {"direction": ["[1 1 0]", null, "[1 0 -1]"], "change_in_formation_energy_meV": [-1, 0, -13], "mean_distance_from_W_to_its_4_nearest_As_Å": [2.449, 2.452, 2.455]}, "charge_-1": {"change_in_formation_energy_meV": [-54, 0, -42], "mean_distance_from_W_to_its_4_nearest_As_Å": [2.429, 2.432, 2.434]}, "(+1/0)_above_the_valence_band_eV": [0.857, 0.929, 0.896], "(0/-1)_above_the_valence_band_eV": [1.279, 1.332, 1.303], "notes": ["At -1%, 0 and +1%, (0/-1) lies in the conduction band, so the charge -1 isn't stable in the gap there, though the supercell holds it."]}}, "run_times": ["HSE06 relaxation and search for lower states of the perfect supercell, in the DFT code (256 atoms): 90 s on one H200.", "HSE06 relaxation and search for lower states, in the DFT code, 3 runs (256 atoms): 107 to 381 s each on one H100.", "HSE06 relaxations and searches for lower states under strain of the perfect supercell, in the DFT code, 5 runs (256 atoms): 169 to 315 s each on one H200.", "HSE06 relaxations and searches for lower states under strain, in the DFT code, 3 runs (256 atoms): 708 to 2,853 s each on one H100.", "r²SCAN relaxation and search for lower states of the perfect supercell, in the DFT code (256 atoms): 281 s on 32 vCPUs (AMD EPYC).", "r²SCAN relaxation, in the DFT code, 2 runs (256 atoms): 465 to 847 s each on 32 vCPUs (AMD EPYC 9755).", "HSE06 relaxation, in the DFT code, 2 runs (256 atoms): 49 to 88 s each on one H100.", "DD-r²SCAN relaxation and search for lower states of the perfect supercell, in the DFT code (256 atoms): 122 s on one H200.", "DD-r²SCAN relaxation and search for lower states, in the DFT code, 3 runs (256 atoms): 125 to 432 s each on one H100.", "r²SCAN relaxation and search for lower states, in the DFT code, 3 runs (256 atoms): 932 to 4,461 s each on 32 vCPUs (AMD EPYC 9755)."]}